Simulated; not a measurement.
{"formula": "PtSc7Br12", "space_group": "R-3", "property": "effective masses", "method": {"name": "r²SCAN+rVV10 without spin–orbit coupling or phonons, as the bare bands' conductivity masses, averaged over each edge's carriers at 300 K", "program": "The DFT code and BoltzTraP2 26.3.1"}, "notes": ["A carrier's mass is the harmonic mean over directions.", "The distance to the next band is the least at one k-point, among the states within 0.1 eV of the edge.", "A density-of-states mass is that of one band with both spins which would hold as many carriers.", "The moments are held in their order, which a real crystal may have lost at 300 K. Another order, even of nearly the same energy, can halve or double a heavy mass.", "Coordinates of k are in the reciprocal axes of the conventional cell.", "The remaining notes are on the crystal's structure and ground state.", "Without a U, the gap in r²SCAN+rVV10 of a compound with moments on an open d shell can be several times too narrow.", "r²SCAN+rVV10 can choose the wrong magnetic order, or give one to a crystal that really has none."], "caution": "Some of these results are doubtful; see the notes after them.", "values": {"electron_mass_mₑ": 3.7, "electron_masses_by_direction_mₑ": {"in the ab plane": 5.2, "along c": 2.3}, "electron_density_of_states_mass_mₑ": 3.9, "effective_density_of_conduction_states_at_300_K_per_cm3": 1.9e+20, "conduction_bottom_at": "zone-boundary point k = (0.5, 0.5, 0)", "distance_to_the_next_conduction_band_of_its_spin_eV": 0.0, "distance_to_the_conduction_bottom_of_the_other_spin_eV": 0.09, "hole_mass_mₑ": 7.9, "hole_masses_by_direction_mₑ": {"in the ab plane": 7.5, "along c": 9.0}, "hole_density_of_states_mass_mₑ": 3.9, "effective_density_of_valence_states_at_300_K_per_cm3": 1.9e+20, "valence_top_at": "zone-boundary point k = (0, 1, 0.5)", "distance_to_the_next_valence_band_of_its_spin_eV": 0.24, "distance_to_the_valence_top_of_the_other_spin_eV": 0.32}, "structure": {"cell": {"a": 13.921, "c": 9.49}, "sites": [["Pt", "3a", 0, 0, 0], ["Sc", "3b", 0, 0, 0.5], ["Sc", "18f", 0.0468, 0.1669, 0.8459], ["Br", "18f", 0.0216, 0.5862, 0.6604], ["Br", "18f", 0.0515, 0.1809, 0.3377]], "relaxed_in": "r²SCAN+rVV10", "starting_structure": "a guess, made by putting other elements into another crystal's structure, and relaxing or resizing it with learned potentials"}, "ground_state": {"method": "r²SCAN+rVV10", "program": "dft", "energy_above_hull_meV_per_atom": 0, "magnetic_order": "ferromagnetic", "kind_of_order_is_decided_in_this_method": false}, "notes_on_the_results": {"notes": ["The gap of these bands, 0.34 eV, is well under HSE06's, 1.19, so their edges may be other states than the real ones, or have other shapes.", "The remaining notes are on the crystal's structure and ground state.", "The magnetic order is undecided, since the lowest states are too close to rank with confidence. The spins lie 8.6 Å or more apart and hardly couple, so they would be paramagnetic at all but the lowest temperatures."], "on_the_method": {"known_error": "We have no test on magnets or on bands as narrow as its electrons' and holes', whose masses depend strongly on the functional, and whose real carriers often hop as small polarons."}}, "run_times": {"this_property": ["r²SCAN+rVV10 single point with band energies, 6 runs (20 atoms, 128 k-points, spin-polarised): from 14 s (bands at 23 k-points) to 2.1 min (bands at 320 k-points) on 16 vCPUs, summing to 7.3 min.", "BoltzTraP2, band interpolation and Boltzmann transport (20 atoms, 11 bands, 437 irreducible k-points): 6 s on 4 vCPUs (AMD EPYC).", "Together these used 2.0 vCPU-hours."]}}